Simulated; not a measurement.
{"reaction": "BCl3 + SiH2Cl2 → BHCl2 + SiHCl3", "what": "Exchange of ligands in the gas: Cl on B changes places with H on the Si of SiH2Cl2.", "about": "One reaction of two uncharged molecules in the gas. The first is a precursor for atomic layer or chemical vapour deposition, a fragment of one or the product of its earlier exchanges, and the other a co-reactant, etchant, by-product or radical that it may meet. Such reactions run where doses overlap, and are only analogues of those on a surface. The reaction was listed by rule, so the same pair may react faster in another way, and its molecules may never have been made. Each is taken as a monomer, though some, such as BH3 and many of Al's, dimerise. Formulas show which atoms are joined, and no multiple bonds.", "method": {"program": "PySCF 2.15.1, in Gaussian basis sets with density fitting. Elements beyond Kr have scalar-relativistic core potentials, and lighter ones no relativity.", "search": "The learned potential OrbMol-v2 searched each molecule's shapes, conformers and spins. It sought the path from random guesses with the bonds half made, and by drawing the free molecules together, and followed each saddle down on both sides. Isomers of one complex are taken to interconvert freely.", "structures": "The lowest few forms of each molecule and the lowest path's saddles were relaxed in ωB97X-D3(BJ), in def2-TZVP with def2-SVP on C and H. So were that path's intermediates, and the reactants' complex and the deepest one where the potential binds them by over 34 kJ/mol, in one whole spin. That functional also gave the harmonic vibrations (by finite differences), the dipoles, the Mayer bond orders and the Hirshfeld charges, whose free atoms are spherical, spin-restricted Hartree–Fock ones.", "energies": "Single points on those structures in def2-TZVPD, with no counterpoise correction. ωB97M-V is the main method, and each molecule has the spin that is lowest in it. Open shells are unrestricted, and so is a singlet saddle, pair's complex or molecule with a partly filled d shell, where ωB97X-D3(BJ) finds that lower. Those states were tested for stability only in that functional, from which the others start. The d⁰ molecules of Cr, Ru and Os were tested too, unless a doubt says otherwise, but are taken as open shells only where all four functionals prefer that by 8 kJ/mol or more, since exact exchange favours it. Other singlet molecules are restricted and untested. r²SCAN has no exact exchange, and usually puts barriers too low. Spin–orbit coupling is left out, but for the levels of free O, OH and halogen atoms, which are from separate first-order PBE0 runs in our DFT code.", "CCSD(T)": "On restricted Hartree–Fock orbitals with a frozen core, in def2-TZVPP, plus MP2's change on going to def2-QZVPP. It isn't extrapolated to a complete basis. Transition metals' outer s and p shells, and the d shells of Ga to Br and In to I, are correlated in these valence bases with no counterpoise correction, which overbinds their saddles and complexes (by up to 26 kJ/mol, or 39%, in a few tests in MP2).", "thermal_terms": "Ideal gases at 1 bar, of rigid rotors with unscaled harmonic vibrations, each in one conformer. The entropy of modes under about 100 cm⁻¹ is damped by Grimme's formula. All the methods share these terms.", "rates": "Transition-state theory from the free reactants over each saddle, with Eckart's tunnelling. That is in series with their meeting, as hard spheres 5 Å across, and with the products' parting, by detailed balance with such a meeting (or for a single product, with its falling apart at kT/h). They're forward rates, in the limit of high pressure, with any complex in a steady state. An error of 10 kJ/mol changes one eightfold at 300 °C. The shared entropies' error can be tenfold too, and isn't in the spread."}, "known_errors": ["Against measurements on small molecules, ωB97M-V missed three of our five marks. Its reaction enthalpies are off by 7 kJ/mol on average (8%) in 27 cases with no transition metal, which passed, and by 20 (24%) in 14 with one, which missed. Its 16 rates of abstraction are off threefold on average, which passed. Its 12 other rates are off twentyfold, and their changes between like cases by 106%, which missed. The worst are its only two of transition metals: Ti(NMe2)4 with NH3 is ten million times too slow, for no known reason, and Fe(CO)4 with H2, which changes spin, 20,000 times too fast. Its 20 activation energies are off by 7 kJ/mol (42%), which missed. In that order CCSD(T), which lacks that Ti case, is off by 6%, 16%, elevenfold, eightfold and 21%. Four more cases have no calculated rate. Nearly all the rates are of silanes and germanes, and none is of Mo, W, Ru, Rh or Ir, nor of an exchange between centres, a silylation, an addition to an oxo or a transfer of O.", "In 47 random cases with a rate, most of them small, a separate search from other random starts gave one over ten times higher in 1 (2%), by 300,000 times, and over ten times lower in 2.", "DFT refines only the potential's lowest saddle for a stage, unless that fails. "], "molecules": {"BCl3": {"spin": "singlet", "reacting_bonds": ["B–Cl 1.74 Å, order 1.33"], "charges_e": ["B +0.16"], "dipole_D": 0.0, "symmetry_number": 6}, "SiH2Cl2": {"spin": "singlet", "reacting_bonds": ["Si–H 1.47 Å, order 0.94"], "charges_e": ["Si +0.35"], "dipole_D": 1.23, "symmetry_number": 2}, "BHCl2": {"spin": "singlet", "reacting_bonds": ["B–H 1.19 Å, order 0.98"], "charges_e": ["B +0.16"], "dipole_D": 0.52, "symmetry_number": 2}, "SiHCl3": {"spin": "singlet", "reacting_bonds": ["Si–Cl 2.03 Å, order 1.22"], "charges_e": ["Si +0.35"], "dipole_D": 0.83, "symmetry_number": 3}}, "reaction_enthalpy_at_298_K_kJ_mol": {"ωB97M-V": -21.3, "PW6B95-D3(BJ)": -20.4, "PBE0-D3(BJ)": -18.5, "r²SCAN-D4": -19.1, "CCSD(T)": -21.2, "range": "2.8 kJ/mol, 14% of their mean size", "signs": "agree"}, "of_which_zero_point_kJ_mol": 2.2, "reaction_entropy_at_298_K_J_mol_K": 5.6, "ωB97M-V_reaction_free_energy_at_1_bar_kJ_mol": {"100 °C": -23.3, "200 °C": -23.8, "300 °C": -24.3, "400 °C": -24.8}, "paths": [{"whole_spin": "singlet", "tries": 192, "path": "The lowest found. A lower one may exist.", "stages": [{"saddle_between": "the reactants' complex and the products' complex, by descents in DFT", "imaginary_mode_cm-1": "154i", "enthalpy_over_the_free_reactants_at_298_K_kJ_mol": {"ωB97M-V": 93.4, "PW6B95-D3(BJ)": 86.3, "PBE0-D3(BJ)": 77.7, "r²SCAN-D4": 83.5, "CCSD(T)": 99.3, "range": "21.6 kJ/mol, 25% of their mean size", "signs": "agree"}, "of_which_zero_point_kJ_mol": 6.5, "entropy_at_298_K_J_mol_K": -163.8, "parting": ["B–Cl 1.91 Å, order 0.86", "Si–H 1.65 Å, order 0.49"], "forming": ["B–H 1.30 Å, order 0.48", "Si–Cl 2.39 Å, order 0.55"], "other_bonds_between_the_two": ["B–Si 2.50 Å, order 0.15"], "charge_on_the_first_reactants_atoms_e": -0.11, "structure_Å": "Cl 0.00 0.00 0.00; B 1.07 1.45 0.63; Cl 2.78 0.99 0.82; Cl 0.26 2.36 1.92; Cl 1.56 1.19 -2.83; Si 0.04 1.76 -1.62; H 1.06 2.22 -0.41; H -1.23 1.18 -2.08; Cl -0.36 3.76 -1.73"}]}], "rates": {"°C": [100, 200, 300, 400], "log10_rate_constant_cm3_per_molecule_and_s": {"ωB97M-V": [-28.1, -25.3, -23.4, -22.0], "PW6B95-D3(BJ)": [-27.1, -24.5, -22.7, -21.5], "PBE0-D3(BJ)": [-25.9, -23.5, -22.0, -20.8], "r²SCAN-D4": [-26.7, -24.2, -22.5, -21.3], "CCSD(T)": [-29.0, -25.9, -23.9, -22.5], "range": [3.1, 2.4, 1.9, 1.7]}, "ωB97M-V_log10_chance_per_collision": [-18.6, -15.8, -13.9, -12.6], "ωB97M-V_limited_at_300_°C_by": "a saddle", "ωB97M-V_tunnelling_factor_at_the_highest_saddle": [1.0, 1.0, 1.0, 1.0]}, "run_times": ["search over shapes, conformers and spins, with the learned potential OrbMol-v2, 4 runs (4 to 5 atoms): 9 to 15 s each on 4 vCPUs (AMD EPYC, Intel Xeon).", "ωB97X-D3(BJ) relaxations and vibrations, and single points in four functionals, in PySCF, 3 runs (4 to 5 atoms): 44 to 66 s each on 4 vCPUs (AMD EPYC).", "ωB97X-D3(BJ) relaxations and vibrations, and single points in four functionals, in PySCF (5 atoms): 83 s on 8 vCPUs (Intel Xeon).", "search for a reaction's path, with the learned potential OrbMol-v2, 2 runs (9 atoms): 198 to 235 s each on 16 vCPUs (AMD EPYC, Intel Xeon).", "ωB97X-D3(BJ) saddle search and vibrations, and single points in four functionals, in PySCF (9 atoms): 2,125 s on 8 vCPUs (AMD EPYC).", "CCSD(T) in a triple-zeta basis, and MP2 in that and a quadruple-zeta one, in PySCF (9 atoms): 903 s on 16 vCPUs (AMD EPYC).", "CCSD(T) in a triple-zeta basis, and MP2 in that and a quadruple-zeta one, in PySCF, 4 runs (4 to 5 atoms): 35 to 143 s each on 4 vCPUs (AMD EPYC)."]}